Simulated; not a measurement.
{"formula": "V5Ge2Si", "space_group": "I4/mcm", "property": "magnetocrystalline anisotropy and orbital moments", "method": {"name": "r²SCAN with spin–orbit coupling, in the projected form, by second variation, summed by tetrahedra, without the spins' canting", "program": "dft", "known_error": "On 20 ferromagnetic metals in our tests, given their measured structures and orders, it had the measured easy direction for 16 and the anisotropy constant within a factor of two for 10, but another order can reverse its sign. r²SCAN has no unique form for spins that can tilt. On 60 random magnets with small cells, in the DFT code but with smearing, older PAW data and coarser k-meshes, the spin–orbit part in its multicollinear form, which we trust less, differed from the projected form's by a median of 21%, and had the other sign for 6."}, "notes": ["The anisotropy is for 0 K, and includes the dipolar energy. We haven't tested the orbital moments against measurements."], "caution": "The crystal's structure or ground state is in some doubt; see the notes after the results.", "values": {"anisotropy_constant_MJ_per_m3": 0.28, "anisotropy_energy_meV_per_magnetic_atom": 0.048, "easy_axis": "c", "direction_is_clear_of_the_k_point_error": true, "orbital_moments_μB": {"spins along c": {"V2": -0.011}, "spins along a": {"V2": -0.01}}}, "structure": {"cell": {"a": 9.516, "c": 4.745}, "sites": [["V", "4b", 0, 0.5, 0.25], ["V", "16k", 0.0744, 0.2219, 0], ["Ge", "8h", 0.1657, 0.6657, 0], ["Si", "4a", 0, 0, 0.25]], "relaxed_in": "r²SCAN", "starting_structure": "a guess, made by putting other elements into another crystal's structure, and relaxing or resizing it with learned potentials"}, "ground_state": {"method": "r²SCAN", "program": "dft", "energy_above_hull_meV_per_atom": 0, "magnetic_order": "antiferromagnetic"}, "notes_on_the_results": {"notes": ["In the calculated order, spins are opposed in all of the V2–V2 pairs at 2.74 Å and in all at 2.76 Å. An element's sites are numbered as they come in the structure. The real crystal's pattern can be another.", "Spin–orbit coupling is added to the collinear state by second variation. In r²SCAN the spin moments within atomic spheres are V2 ±0.79 μB.", "The easy axis is c. Spins at right angles to it, along a, cost 0.048 meV per magnetic atom more, so K = 0.284 MJ/m³, to within about 0.090 from the k-points and how they are summed.", "In meV per magnetic atom, the energy along a less that along c is made of +0.0217 from spin–orbit coupling in second variation with smearing, +0.0302 from removing the smearing and −0.0043 from the dipolar fields between the atoms (without a sample's shape). Half the change in each element's spin–orbit energy is V +0.0222, Ge −0.0006, Si −0.0004. That splits what two elements cause together equally between them, and would add up to the first part if second order were exact. The shares leave out what removing the smearing adds, so they are at best a rough guide to which element causes the anisotropy.", "Orbital moments are means over a site's atoms, projected on orthogonalised (Löwdin) atomic orbitals, in second variation, and positive where parallel to the atom's spin.", "The dipolar part is summed over the spin density of the run without spin–orbit coupling. It leaves out each atom's field on itself, taking an atom to be all the points that lie nearest to it.", "In its projected form, r²SCAN sees the spin density only along the direction that is being tested, so a tilt of the spins away from that direction has no exchange field. Symmetry lets the spins cant when they lie along some of these directions. The projected form leaves out the energy of that canting, which can exceed the whole anisotropy, and reverse its sign.", "The finest k-mesh has 5,184 points. The directions' energies are summed on it by tetrahedra, which have no smearing but converge more slowly with the k-mesh. The density, the spin and orbital moments and the elements' shares have a Gaussian smearing of 0.1 eV. The PAW data and the cutoff, of 429 eV, are the defaults of the DFT code.", "The remaining notes are on the crystal's structure and ground state.", "DFT often gives a metal weak moments that the real one lacks, so this one's may not be real."]}, "run_times": {"this_property": ["r²SCAN single point (16 atoms, 192 k-points, spin-polarised): 18 s on 8 vCPUs (Intel Xeon).", "NumPy and SciPy, dipolar sum over the spin density: 5 s on 8 vCPUs (Intel Xeon).", "r²SCAN single point with force-theorem magnetic anisotropy, continued from the converged state, 2 runs (16 atoms, 192 k-points, spin-polarised): 2.7 min (1,536-point k-mesh for the non-self-consistent bands) and 6.8 min (5,184-point k-mesh for the non-self-consistent bands) on 8 vCPUs (Intel Xeon).", "Together these used 79 vCPU-minutes."]}}